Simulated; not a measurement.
{"formula": "Ca3Si2N2", "space_group": "P2_1/m", "property": "orbital make-up of the electronic states", "method": {"name": "r²SCAN, with Löwdin's projections of the states", "program": "our DFT code", "known_error": "In our tests on 61 crystals, our DFT code and VASP agreed within 0.05 eV on a centre and 1 point on a share nine times in ten, but another choice of orbitals often changes a share by 10 to 60% of itself, and typically moves a centre by 0.1 eV, or by 0.3 for an early metal's d and 0.7 for a metal's p."}, "notes": ["Our DFT code projects the states on free atoms' orbitals, made orthogonal by Löwdin's method, and our own script averages over energy, so counts and shares are approximate.", "A shell's centre is the mean energy of the middle 80% of its filled states, over all its element's atoms, and its marks are the means around their 10% and 90% points. Its count includes its share of the bonds, so a formally empty shell has one too.", "What a shell has below the lowest energy that is counted, as in the 2s bands of N, O and F, is left out, so its count can be short.", "Energies are from the Fermi level, and states are counted down to −12 eV. A shell may have gaps between its marks, so its centre is a mean and needn't be a level. Weight in a distant band can pull a mark far out, and the centre too.", "Densities of states are of both spins, and are converged to about 5%, except beside narrow peaks and in dips. Those at the Fermi level are averaged over about 0.1 eV, so beside a steep edge they take in its tail.", "The rest of the states lies in shells that aren't named, such as most elements' outer s, or in no orbital, as between the atoms. Most metals' empty p shells aren't projected on, so their neighbours' counts and shares take in part of that weight.", "The empty d shell of Ca is projected on for the shares, and not for the counts.", "The d shell of Ca is wide enough to take in part of the neighbours' states, so its weight at the Fermi level can be too high."], "structure": {"cell": {"a": 8.435, "b": 3.665, "c": 9.059, "beta": 112.24}, "sites": [["Ca", "2e", 0.0243, 0.25, 0.1712], ["Ca", "2e", 0.6152, 0.25, 0.8544], ["Ca", "2e", 0.8177, 0.25, 0.4425], ["Si", "2e", 0.2507, 0.25, 0.8476], ["Si", "2e", 0.4157, 0.25, 0.4449], ["N", "2e", 0.0691, 0.25, 0.6742], ["N", "2e", 0.1868, 0.25, 0.0082]], "relaxed_in": "r²SCAN", "starting_structure": "a guess, made by putting other elements into a known structure and scaling its cell"}, "values": {"filled_shells": {"Si 3p": {"electrons_per_atom": 2.8, "centre_eV": -2.99, "lower_mark_eV": -6.0, "upper_mark_eV": -0.8}, "N 2p": {"electrons_per_atom": 4.7, "centre_eV": -3.37, "lower_mark_eV": -5.6, "upper_mark_eV": -1.7}}, "states_at_the_fermi_level_per_eV_per_atom": 0.14, "mean_states_per_eV_per_atom_in_ranges_from_the_fermi_level": {"−1.5 to 0 eV": 0.25, "−0.3 to 0 eV": 0.14, "0 to 0.3 eV": 0.13, "0 to 1.5 eV": 0.23}, "shares_at_the_fermi_level_percent": {"Si 3p": 43, "Ca 3d": 35, "N 2p": 14, "the rest": 8}, "states_at_the_fermi_level_per_eV_per_atom_of_its_element": {"Ca 3d": 0.11, "Si 3p": 0.21, "N 2p": 0.068}}, "ground_state": {"method": "r²SCAN", "program": "our DFT code", "energy_above_hull_meV_per_atom": 87, "magnetic_order": "none"}, "notes_on_the_results": {"notes": ["Within 1.5 eV of the Fermi level the density of states, per eV and atom and averaged over about 0.1 eV, is highest (0.50) at −1.05 eV. It stays above half of that from −1.23 to −0.93 eV. Within 1.5 eV of the Fermi level it is lowest (0.10) at −0.70 eV."]}, "run_times": {"this_property": ["Our DFT code, r²SCAN single point with density of states, 2 runs (14 atoms, 250 k-points, 1,296-point k-mesh for the density of states): 38 to 39 s each on 16 vCPUs (AMD EPYC).", "Of these, the runs added for the analysis of the shells (methods run: r²SCAN) used 10 vCPU-minutes.", "Of these, the runs added for the analysis of the Fermi level (methods run: r²SCAN) used 10 vCPU-minutes.", "A calculation may also rest on runs that weren't added for it."]}}